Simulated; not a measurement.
{"title": "Ordered monolayers of R–COOH (R = 11-hydroxyundecyl) on bare TiN(100)", "method": "Plane-wave PAW DFT in VASP 6.6.1, at 0 K with no vibrations. rev-vdW-DF2 relaxed the structures, and r²SCAN+rVV10, optB88-vdW and BEEF-vdW are single points on those. The three vdW-DFs use VASP's recommended PAW datasets at 500 eV, and r²SCAN+rVV10 harder ones at 600 eV. The single points have real-space projectors, a dipole correction and on a metal a finer mesh of k-points than the relaxations. Smearing is Gaussian, of 0.15 eV on a metal and otherwise 0.03, and energies are extrapolated to none. At each density, rigid molecules with extended chains were packed from random starts, the learned potential PET-MAD-S with D3 relaxed and varied the best of those, and DFT relaxed the lowest few. The free molecule is the lowest of up to four conformers, with its chain extended.", "known_errors": "This kind of calculation missed our marks against measured monolayers, each of which was compared at its measured density, or else at the one with the lowest energy per molecule. For 33 layers the change of work function was off by 0.5 to 0.6 eV (69 to 87%, by the functional), mostly too negative, which is about as poor as guessing one value. Only 8 of those were measured from a clean face, and there rev-vdW-DF2 was off by 0.4 eV (56%). The tilts of 22 were off by 23° (109%), mostly too large. The thicknesses of 13 were off by 18%, and the densities of 18 by 19%, both mostly too small. The energies are unchecked. A second, harder search of 55 random layers found a packing over 0.1 eV lower for 3 of them, by up to 0.3 eV (16%). It moved their changes of work function, which depend strongly on the packing, by about 0.14 eV (12%) on average, and by up to 1.6 eV. Finer k-points moved 16 layers' energies by at most 0.02 eV (0.3% on average). The layer is a perfect crystal with at most three molecules in its cell, on a flat face. So small a cell can space the heads unevenly, which overstates a layer's crowding. A real layer has disordered chains, domains and pinholes, and may rebuild the face, as thiolates do on Cu, Ag and Au by binding adatoms. The search started from the stated form of the head, with acidic protons free to move, so another form may be lower. No barrier to forming the layer, or to its falling apart, was calculated. The energies leave out the entropy that a gas loses on binding, and any solvent, so they don't by themselves say which density forms. ", "face": {"name": "bare TiN(100)", "made": "The slab was cut from the bulk crystal, with 4 atomic layers. The lowest 2 are held at the bulk's places. It keeps the lattice constants of r²SCAN+rVV10, and was relaxed again in each layer's own cell."}, "molecule": {"formula": "C₁₂H₂₄O₃", "smiles": "OC(=O)CCCCCCCCCCCO", "R": "11-hydroxyundecyl"}, "equation": "R–COOH → RCOO* + ½ H₂", "notation": "* marks what is on the face, and a negative energy is downhill from the clean face and the gas. A tilt is from the face's normal, and the thickness runs from the clean face's highest atom to each molecule's highest, both other than H, and is averaged over the cell's molecules. The change of work function is that of the vacuum level over the face, against that under the slab.", "layers": [{"molecules_per_nm²": 4.48, "area_per_molecule_Å²": 22.3, "molecules_in_the_cell": 2, "k_points": "4×10", "energy_of_the_equation_per_molecule_eV": {"rev-vdW-DF2": -3.24, "r²SCAN+rVV10": -3.5, "optB88-vdW": -3.81, "BEEF-vdW": -2.92}, "energy_per_area_in_rev-vdW-DF2_eV_per_nm²": -14.5, "change_of_work_function_eV": {"rev-vdW-DF2": 0.1, "r²SCAN+rVV10": 0.2, "optB88-vdW": 0.15, "BEEF-vdW": 0.26}, "work_function_of_the_clean_slab_eV": {"rev-vdW-DF2": 3.19, "r²SCAN+rVV10": 2.78, "optB88-vdW": 3.19, "BEEF-vdW": 3.14}, "tilt_of_each_tail_degrees": [36, 38], "thickness_Å": 14.6, "gauche_bonds_within_the_cell's_tails": 0, "each_molecule's_bonds_to_the_face_Å": ["O–Ti 2.06, O–Ti 2.08", "O–Ti 2.07, O–Ti 2.07"], "packings_relaxed_with_the_potential": 80, "DFT's_other_packings_above_it_eV_per_molecule": [0.04, 0.04]}, {"molecules_per_nm²": 3.74, "area_per_molecule_Å²": 26.8, "molecules_in_the_cell": 1, "k_points": "7×10", "energy_of_the_equation_per_molecule_eV": {"rev-vdW-DF2": -3.22, "r²SCAN+rVV10": -3.5, "optB88-vdW": -3.78, "BEEF-vdW": -2.89}, "energy_per_area_in_rev-vdW-DF2_eV_per_nm²": -12.0, "change_of_work_function_eV": {"rev-vdW-DF2": 0.61, "r²SCAN+rVV10": 0.72, "optB88-vdW": 0.66, "BEEF-vdW": 0.75}, "work_function_of_the_clean_slab_eV": {"rev-vdW-DF2": 3.2, "r²SCAN+rVV10": 2.8, "optB88-vdW": 3.2, "BEEF-vdW": 3.15}, "tilt_of_each_tail_degrees": [49], "thickness_Å": 12.3, "gauche_bonds_within_the_cell's_tails": 0, "each_molecule's_bonds_to_the_face_Å": ["O–Ti 2.06, O–Ti 2.09"], "packings_relaxed_with_the_potential": 78, "DFT's_other_packings_above_it_eV_per_molecule": [0.01, 0.02]}, {"molecules_per_nm²": 3.2, "area_per_molecule_Å²": 31.2, "molecules_in_the_cell": 2, "k_points": "5×6", "energy_of_the_equation_per_molecule_eV": {"rev-vdW-DF2": -3.18, "r²SCAN+rVV10": -3.46, "optB88-vdW": -3.72, "BEEF-vdW": -2.83}, "energy_per_area_in_rev-vdW-DF2_eV_per_nm²": -10.2, "change_of_work_function_eV": {"rev-vdW-DF2": -0.07, "r²SCAN+rVV10": 0.03, "optB88-vdW": -0.03, "BEEF-vdW": 0.06}, "work_function_of_the_clean_slab_eV": {"rev-vdW-DF2": 3.18, "r²SCAN+rVV10": 2.79, "optB88-vdW": 3.19, "BEEF-vdW": 3.14}, "tilt_of_each_tail_degrees": [57, 57], "thickness_Å": 11.2, "gauche_bonds_within_the_cell's_tails": 0, "each_molecule's_bonds_to_the_face_Å": ["O–Ti 2.09, O–Ti 2.10", "O–Ti 2.06, O–Ti 2.07"], "packings_relaxed_with_the_potential": 80, "DFT's_other_packings_above_it_eV_per_molecule": [0.02, 0.02]}], "between_the_densities": {"molecules_per_nm²_with_the_lowest_energy_per_molecule": {"rev-vdW-DF2": 4.48, "r²SCAN+rVV10": 4.48, "optB88-vdW": 4.48, "BEEF-vdW": 4.48}, "one_density_is_within_0.05_eV_of_the_lowest_in_every_method": true, "energy_of_each_added_molecule_eV": {"from 3.20 to 3.74 per nm²": {"rev-vdW-DF2": -3.4, "r²SCAN+rVV10": -3.7, "optB88-vdW": -4.1, "BEEF-vdW": -3.2}, "from 3.74 to 4.48 per nm²": {"rev-vdW-DF2": -3.4, "r²SCAN+rVV10": -3.5, "optB88-vdW": -4.0, "BEEF-vdW": -3.1}}, "note": "An added molecule's energy is a small difference between two layers, which magnifies their errors several times."}, "structure_of_one_layer": {"molecules_per_nm²": 4.48, "cell_Å": [[-0.0, 10.77, 0.0], [-4.142, -0.828, 0.0], [0.0, 0.0, 42.0]], "atoms_Å": ["Ti -0.41 2.07 1.00 held", "N -2.49 1.66 1.00 held", "Ti -2.49 1.66 3.11 held", "N -0.41 2.07 3.11 held", "Ti -0.42 2.05 5.22", "N -2.49 1.65 5.26", "Ti -2.50 1.66 7.37", "N -2.91 3.73 7.37", "Ti -2.90 3.73 1.00 held", "N -0.83 4.14 1.00 held", "Ti -0.83 4.14 3.11 held", "N -2.90 3.73 3.11 held", "Ti -2.91 3.73 5.23", "N -0.83 4.14 5.24", "Ti -0.84 4.14 7.23", "N -1.26 6.19 7.30", "Ti -3.73 7.87 1.00 held", "N -1.66 8.28 1.00 held", "Ti -1.66 8.28 3.11 held", "N -3.73 7.87 3.11 held", "Ti -3.72 7.88 5.23", "N -1.65 8.29 5.26", "Ti -1.64 8.28 7.37", "N -2.04 -0.42 7.31", "Ti -2.07 -0.41 1.00 held", "N 0.00 0.00 1.00 held", "Ti 0.00 0.00 3.11 held", "N -2.07 -0.41 3.11 held", "Ti -2.06 -0.41 5.24", "N 0.01 -0.00 5.26", "Ti 0.02 0.01 7.37", "N -0.44 2.09 7.30", "Ti -1.24 6.21 1.00 held", "N -3.31 5.80 1.00 held", "Ti -3.31 5.80 3.11 held", "N -1.24 6.21 3.11 held", "Ti -1.25 6.23 5.22", "N -3.32 5.80 5.25", "Ti -3.32 5.80 7.37", "N -3.70 7.89 7.31", "O 0.21 0.32 9.40", "C 0.76 1.30 10.00", "O 1.40 2.24 9.43", "C 0.60 1.37 11.50", "C 0.35 0.02 12.17", "C 0.09 0.12 13.67", "C -0.10 -1.24 14.32", "C -0.47 -1.20 15.81", "C -0.61 -2.60 16.41", "C -1.07 -2.60 17.87", "C -1.16 -4.01 18.46", "C -1.68 -4.06 19.90", "C -1.73 -5.49 20.43", "C -2.31 -5.61 21.83", "O -2.27 -7.00 22.21", "H 1.48 1.89 11.93", "H -0.26 2.05 11.68", "H 1.22 -0.63 11.98", "H -0.50 -0.47 11.67", "H -0.81 0.74 13.84", "H 0.93 0.66 14.17", "H 0.82 -1.84 14.19", "H -0.90 -1.79 13.78", "H -1.42 -0.64 15.93", "H 0.30 -0.63 16.36", "H 0.36 -3.13 16.34", "H -1.32 -3.19 15.81", "H -2.06 -2.11 17.94", "H -0.39 -1.99 18.49", "H -0.16 -4.48 18.41", "H -1.82 -4.63 17.82", "H -1.04 -3.43 20.54", "H -2.69 -3.61 19.93", "H -0.71 -5.93 20.43", "H -2.34 -6.12 19.75", "H -1.72 -4.99 22.54", "H -3.35 -5.23 21.84", "H -2.92 -7.15 22.93", "O -1.36 8.06 9.41", "C -0.48 7.34 9.99", "O 0.50 6.74 9.41", "C -0.61 7.13 11.48", "C -0.88 5.66 11.84", "C -1.21 5.53 13.33", "C -1.44 4.11 13.83", "C -1.88 4.08 15.29", "C -2.04 2.68 15.88", "C -2.55 2.70 17.32", "C -2.65 1.31 17.95", "C -3.24 1.31 19.37", "C -3.29 -0.09 19.97", "C -3.90 -0.13 21.36", "O -4.01 -1.47 21.88", "H 0.32 7.47 11.97", "H -1.44 7.76 11.84", "H 0.00 5.05 11.58", "H -1.72 5.28 11.23", "H -2.12 6.13 13.55", "H -0.40 6.00 13.92", "H -0.50 3.52 13.71", "H -2.20 3.60 13.20", "H -2.84 4.63 15.39", "H -1.15 4.65 15.90", "H -1.06 2.16 15.85", "H -2.73 2.08 15.25", "H -3.55 3.19 17.35", "H -1.89 3.33 17.94", "H -1.65 0.85 17.97", "H -3.28 0.66 17.30", "H -2.64 1.98 20.02", "H -4.26 1.74 19.34", "H -2.27 -0.52 20.02", "H -3.88 -0.76 19.31", "H -3.32 0.51 22.06", "H -4.93 0.26 21.35", "H -3.10 -1.82 21.96"]}, "run_times": ["rev-vdW-DF2 relaxation of a molecule in VASP, with the learned potential PET-MAD-S choosing the steps, 3 runs (39 atoms): 444 to 536 s each on 32 vCPUs (AMD EPYC).", "single points of a molecule in VASP, in rev-vdW-DF2, optB88-vdW, BEEF-vdW (39 atoms): 585 s on 32 vCPUs (AMD EPYC).", "single points of a molecule in VASP, in r²SCAN+rVV10 (39 atoms): 527 s on 32 vCPUs (AMD EPYC).", "rev-vdW-DF2 relaxation of a molecule in VASP, with the learned potential PET-MAD-S choosing the steps (2 atoms): 160 s on 8 vCPUs (AMD EPYC).", "single points of a molecule in VASP, in rev-vdW-DF2, optB88-vdW, BEEF-vdW (2 atoms): 206 s on 8 vCPUs (AMD EPYC).", "single points of a molecule in VASP, in r²SCAN+rVV10 (2 atoms): 183 s on 8 vCPUs (AMD EPYC).", "search over packings with the learned potential PET-MAD-S and D3, 2 runs (116 to 132 atoms): 415 to 1,096 s each on 32 vCPUs (AMD EPYC).", "rev-vdW-DF2 relaxation in VASP, with the learned potential PET-MAD-S choosing the steps, 11 runs (56 to 132 atoms): 1,555 to 5,153 s each on 32 vCPUs (AMD EPYC, Intel Xeon).", "rev-vdW-DF2 relaxation in VASP, with the learned potential PET-MAD-S choosing the steps, 5 runs (24 to 40 atoms): 1,308 to 7,498 s each on 16 vCPUs (AMD EPYC, Intel Xeon).", "single points in VASP, in rev-vdW-DF2, optB88-vdW, BEEF-vdW, 5 runs (56 to 132 atoms): 1,737 to 4,388 s each on 32 vCPUs (AMD EPYC, Intel Xeon).", "single points in VASP, in rev-vdW-DF2, optB88-vdW, BEEF-vdW, 3 runs (24 to 40 atoms): 1,987 to 7,409 s each on 16 vCPUs (AMD EPYC).", "single points in VASP, in r²SCAN+rVV10, 6 runs (24 to 132 atoms): 3,061 to 16,395 s each on 32 vCPUs (AMD EPYC).", "single points in VASP, in rev-vdW-DF2, with spin, 3 runs (62 to 132 atoms): 1,159 to 3,119 s each on 32 vCPUs (AMD EPYC).", "search over packings with the learned potential PET-MAD-S and D3 (62 atoms): 325 s on 16 vCPUs (AMD EPYC)."]}